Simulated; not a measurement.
{"formula": "Ba5As4", "space_group": "Cmce", "property": "effective masses", "method": {"name": "r²SCAN+rVV10 without spin–orbit coupling or phonons, as the bare bands' conductivity masses, averaged over each edge's carriers at 300 K", "program": "The DFT code and BoltzTraP2 26.3.1", "known_error": "In our tests against HSE06 with spin–orbit coupling, r²SCAN's mean masses were 8% off for the electrons of 12 semiconductors and 13% off for the holes of nine, which were mostly too light."}, "notes": ["A carrier's mass is the harmonic mean over directions.", "The distance to the next band is the least at one k-point, among the states within 0.1 eV of the edge.", "Coordinates of k are in the reciprocal axes of the conventional cell."], "caution": "Some of these results are doubtful; see the notes after them.", "values": {"electron_mass_mₑ": 2.1, "electron_masses_by_direction_mₑ": {"along b": 1.4, "along c": 1.8, "along a": 9.5}, "electron_density_of_states_mass_mₑ": 7.3, "effective_density_of_conduction_states_at_300_K_per_cm3": 5e+20, "conduction_bottom_at": "near k = (0, 0.46, 0)", "distance_to_the_next_conduction_band_eV": 0.0, "hole_mass_mₑ": 0.77, "hole_masses_by_direction_mₑ": {"along c": 0.42, "along b": 0.77, "along a": 4.0}, "hole_density_of_states_mass_mₑ": 0.92, "effective_density_of_valence_states_at_300_K_per_cm3": 2.2e+19, "valence_top_at": "Γ", "distance_to_the_next_valence_band_eV": 0.36}, "structure": {"cell": {"a": 16.849, "b": 8.544, "c": 8.618}, "sites": [["Ba", "4a", 0, 0, 0], ["Ba", "16g", 0.1469, 0.1689, 0.3357], ["As", "8d", 0.198, 0, 0], ["As", "8f", 0, 0.1051, 0.6042]], "relaxed_in": "r²SCAN+rVV10", "starting_structure": "a guess, made by putting other elements into another crystal's structure, and relaxing or resizing it with learned potentials"}, "ground_state": {"method": "r²SCAN+rVV10", "program": "dft", "energy_above_hull_meV_per_atom": 0, "magnetic_order": "none"}, "notes_on_the_results": {"notes": ["A check of the slopes at some points suggests that the interpolation makes the electrons about 11% too heavy.", "The remaining notes are on the crystal's structure and ground state.", "The crystal's relaxation began in space group Pnma with 36 atoms in the primitive cell, and ended within 0.03 Å of the higher symmetry of space group Cmce.", "At its size, the gap in r²SCAN+rVV10 is typically 20 to 40% too narrow, by our tests, and can be under half the real one."]}, "run_times": {"this_property": ["r²SCAN+rVV10 single point with band energies, 6 runs (18 atoms, 36 k-points): from 9 s (bands at 24 k-points) to 91 s (bands at 320 k-points) on 16 vCPUs, summing to 4.6 min.", "r²SCAN+rVV10 single point with band energies (18 atoms, 36 k-points, bands at 1 k-point): 18 s on 4 vCPUs (Intel Xeon).", "BoltzTraP2, band interpolation and Boltzmann transport (18 atoms, 6 bands, 635 irreducible k-points): 25 s on 4 vCPUs (Intel Xeon).", "Together these used 77 vCPU-minutes."]}}